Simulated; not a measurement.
{"material": "Fm-3m Th(100) on Pca2₁ Bi₂WO₆(010)", "family": "metals on semiconductors and insulators", "design": {"substrate": "Bi2WO6", "film": "Th", "fit": 1}, "method": "Our DFT code. r²SCAN+rVV10 with PAW at 480 eV and a dipole correction, on two stoichiometric slabs that meet at one interface, in vacuum. A metal's slab is about 12 Å thick, and another's about 18 to 22 Å, or less in the densest crystals. The learned potential PET-MAD, with D3, thins the strained film, relaxes each slab's far face, and searches the placings of a few stored endings. It moves a magnetic metal, and some other magnets, only as a whole, and those thin as a usual metal does. For up to three pairs of endings, DFT then relaxes up to 6 Å on each side of the interface, with the rest of the film rigid, and the same atoms of each slab alone. The values are those of the pair with the highest work of separation less the cost of its two cuts, which is the potential's less what the bare slabs gain in DFT. Band edges are the unstrained bulk crystals' in HSE06, plus spin–orbit shifts from r²SCAN in VASP where an element is as heavy as Cu (in a magnet, only with Se, Br, Te or I). They are lined up by the atoms' potentials in each slab's middle, and followed to the interface along any field there. Where a metal's carriers enter r²SCAN's own bands, they are read just behind the relaxed atoms. The crystals were relaxed once beforehand in VASP's r²SCAN+rVV10, and PET-MAD ranked their faces.", "check_against_measurements": {"summary": "The barriers were compared with published measurements on 249 pairs, whatever face was measured and with a pair's two barriers related by its measured gap, and were 0.45 eV off for electrons and 0.53 for holes (root mean square), with the largest misses on wide gaps. Their differences between two substrates under one metal beat predicting none, though for electrons only narrowly without the gaps of over 5 eV, but those between two metals on one substrate didn't: they were 0.44 eV off against 0.38, though 70% of those measured at 0.2 eV or more had the right sign. The works were compared with those of 62 pairs, mostly from liquid drops on ceramics or glass and then raised by 28% (the median by which the solid metals' calculated surface energies exceed their liquids' measured surface tensions), and were 0.76 J/m² too high on average, most of all on nitrides, SiC and diamond, and their differences were worse than predicting none (1.04 against 0.54 J/m²). The dipole is unchecked. Where two metals' barriers were calculated to differ by 0.65 eV or more, the measured difference was typically a third of that, so a ranking of metals is the calculation's, and may not hold in real contacts. The 25 electron barriers that were calculated at 0.6 eV or less, with 1.5 eV or more for holes, were 0.5 eV too low on average. About a fifth of the library was added after this comparison: most of its magnets, ordered alloys and semimetals, every crystal of over 24 atoms, and those with Pr, Nd or a noble gas. Eleven electron barriers with those metals, seven of them Cr's, were then 0.77 eV off, or 0.43 without Cr on BN, which was 2.2 eV too low. Three more were stopped unfinished.", "properties": {"electron barrier": {"bar": "missed, with an error in a change of substrate of 0.63 eV, against a bar of 0.40 and 1.31 for predicting no change", "least_change_taken_as_resolved": "0.65 eV"}, "hole barrier": {"bar": "missed, with an error in a change of substrate of 0.80 eV, against a bar of 0.40 and 1.71 for predicting no change", "least_change_taken_as_resolved": "0.8 eV"}}, "failed": {"a barrier's change between two metals on one substrate": "an error of 0.44 eV, against a bar of 0.40 and 0.38 for predicting no change", "work of separation": "an error in a change of 1.04 J/m², against a bar of 0.45 and 0.54 for predicting no change"}}, "known_limit": "Against measurements of liquid metals on crystals with a gap, this method's works of separation did worse than predicting no change. They are those of ideal, clean faces, and can be many times the measured ones, above all on diamond, SiC and nitrides.", "no_result": "The band edges of bulk Bi₂WO₆ couldn't be calculated, so no DFT was run on the interface. The electrons did not reach self-consistency.", "run_times": ["r²SCAN+rVV10 potentials and edges of a bulk crystal in our DFT code (36 atoms): 12 s on 16 vCPUs (AMD EPYC).", "HSE06 band edges of a bulk crystal in our DFT code (36 atoms): 23 s on 60 vCPUs (AMD EPYC).", "a step, with no result, 2 runs: 503 to 843 s each on 16 vCPUs (AMD EPYC)."]}